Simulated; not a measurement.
{"formula": "Sn2O(CO3)", "space_group": "P2_12_12_1", "property": "core-level binding energy in X-ray photoemission", "of": {"line": "C 1s"}, "method": {"name": "HSE06 without the valence electrons' spin–orbit coupling, with a core electron taken out of one atom in a supercell of 56 atoms, and the valence electrons relaxed (ΔSCF)", "program": "dft", "known_error": "In our tests without moments, this calculation in HSE06 missed 25 measured lines of B to Ti by 0.45 eV on average, mostly on the low side."}, "notes": ["The hole leaves the supercell charged. The DFT code adds 0.54 eV for its periodic images, with the electrons' permittivity of 3.5 to 4.2 that it gives in r²SCAN.", "Counted from the valence band's top, an energy tells as much of that top as of the atom's charge, and a spectrum that is counted from the Fermi level would lie higher.", "The energies are the calculation's own, with no measured line to set their scale. In the supercell, the DFT code's search for a lower state of the electrons was off. Satellites, vibrations and surfaces are left out.", "The remaining notes are on the crystal's structure and ground state.", "The gap in r²SCAN is typically 20 to 30% too narrow, by our tests."], "values": {"binding_energy_from_the_valence_band_top_eV": 287.35, "counted_from": "the valence band's top"}, "structure": {"cell": {"a": 5.262, "b": 9.082, "c": 9.61}, "sites": [["Sn", "4a", 0.1719, 0.0988, 0.5003], ["Sn", "4a", 0.1907, 0.6794, 0.7091], ["C", "4a", 0.2611, 0.3567, 0.7382], ["O", "4a", 0.0193, 0.5885, 0.2129], ["O", "4a", 0.0666, 0.4412, 0.752], ["O", "4a", 0.1811, 0.697, 0.9279], ["O", "4a", 0.2327, 0.2162, 0.7499]], "relaxed_in": "r²SCAN", "starting_structure": "a guess, made by putting other elements into another crystal's structure, and relaxing or resizing it with learned potentials"}, "ground_state": {"method": "r²SCAN", "program": "dft", "energy_above_hull_meV_per_atom": 220, "magnetic_order": "none"}, "notes_on_the_results": {"notes": ["The same calculation in plain r²SCAN gives 287.93 eV. Part of that difference is the core's own, and alike in all of the element's crystals."]}, "run_times": {"this_property": ["HSE06 single point (28 atoms, 8 k-points): 46 s on 16 vCPUs (AMD EPYC).", "r²SCAN DFPT permittivity and Born charges with their ground state (28 atoms, 24 k-points, further k-points of its own for the field's response): 25 s on 16 vCPUs (AMD EPYC).", "pydefect, image-charge correction: 2 s on 4 vCPUs (AMD EPYC).", "HSE06 ΔSCF core-level binding energy from a ground state and a spin-polarised core-hole run (56 atoms, 4 k-points): 29 min on 16 vCPUs (AMD EPYC).", "r²SCAN single point (28 atoms, 8 k-points): 15 s on 4 vCPUs (AMD EPYC).", "r²SCAN ΔSCF core-level binding energy from a ground state and a spin-polarised core-hole run (56 atoms, 4 k-points): 61 s on 16 vCPUs (AMD EPYC).", "Together these used 8.3 vCPU-hours."]}}